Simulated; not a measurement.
{"reaction": "CrO2Cl2 + BH3 → CrH(O)(BH2O)Cl2", "what": "Addition in the gas: the B–H bond of BH3 adds across Cr=O, with H going to Cr.", "about": "One reaction of two uncharged molecules in the gas. The first is a precursor for atomic layer or chemical vapour deposition, a fragment of one or the product of its earlier exchanges, and the other a co-reactant, etchant, by-product or radical that it may meet. Such reactions run where doses overlap, and are only analogues of those on a surface. The reaction was listed by rule, so the same pair may react faster in another way, and its molecules may never have been made. Each is taken as a monomer, though some, such as BH3 and many of Al's, dimerise. Formulas show which atoms are joined, and no multiple bonds.", "method": {"program": "PySCF 2.15.1, in Gaussian basis sets with density fitting. Elements beyond Kr have scalar-relativistic core potentials, and lighter ones no relativity.", "search": "The learned potential OrbMol-v2 searched each molecule's shapes, conformers and spins. It sought the path from random guesses with the bonds half made, and by drawing the free molecules together, and followed each saddle down on both sides. Isomers of one complex are taken to interconvert freely.", "structures": "The lowest few forms of each molecule and the lowest path's saddles were relaxed in ωB97X-D3(BJ), in def2-TZVP with def2-SVP on C and H. So were that path's intermediates, and the reactants' complex and the deepest one where the potential binds them by over 34 kJ/mol, in one whole spin. That functional also gave the harmonic vibrations (by finite differences), the dipoles, the Mayer bond orders and the Hirshfeld charges, whose free atoms are spherical, spin-restricted Hartree–Fock ones."}, "no_result": "No minimum was found in which CrH(O)(BH2O)Cl2 stays as it's written. In ωB97X-D3(BJ) the lowest of its 3 starts relaxed to a form in which a new O–H bond has formed and a ligand has left the Cr. So no path was sought.", "run_times": ["search over shapes, conformers and spins, with the learned potential OrbMol-v2, 3 runs (4 to 9 atoms): 12 to 52 s each on 4 vCPUs (AMD EPYC).", "ωB97X-D3(BJ) relaxations and vibrations, and single points in four functionals, in PySCF, 3 runs (5 to 9 atoms): 191 to 1,545 s each on 8 vCPUs (AMD EPYC, Intel Xeon).", "ωB97X-D3(BJ) relaxations and vibrations, and single points in four functionals, in PySCF (4 atoms): 14 s on 4 vCPUs (AMD EPYC)."]}